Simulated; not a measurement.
{"material": "P6₃/m Nb₃Te₄(10-10) on P4₂/mnm PbO₂(110)", "family": "metals on semiconductors and insulators", "design": {"substrate": "PbO2", "film": "Nb3Te4", "fit": 1}, "method": "Our DFT code. r²SCAN+rVV10 with PAW at 480 eV and a dipole correction, on two stoichiometric slabs that meet at one interface, in vacuum. A metal's slab is about 12 Å thick, and another's about 18 to 22 Å, or less in the densest crystals. The learned potential PET-MAD, with D3, thins the strained film, relaxes each slab's far face, and searches the placings of a few stored endings. It moves a magnetic metal, and some other magnets, only as a whole, and those thin as a usual metal does. For up to three pairs of endings, DFT then relaxes up to 6 Å on each side of the interface, with the rest of the film rigid, and the same atoms of each slab alone. The values are those of the pair with the highest work of separation less the cost of its two cuts, which is the potential's less what the bare slabs gain in DFT. Band edges are the unstrained bulk crystals' in HSE06, plus spin–orbit shifts from r²SCAN in VASP where an element is as heavy as Cu (in a magnet, only with Se, Br, Te or I). They are lined up by the atoms' potentials in each slab's middle, and followed to the interface along any field there. Where a metal's carriers enter r²SCAN's own bands, they are read just behind the relaxed atoms. The crystals were relaxed once beforehand in VASP's r²SCAN+rVV10, and PET-MAD ranked their faces.", "check_against_measurements": {"summary": "The barriers were compared with published measurements on 249 pairs, whatever face was measured and with a pair's two barriers related by its measured gap, and were 0.45 eV off for electrons and 0.53 for holes (root mean square), with the largest misses on wide gaps. Their differences between two substrates under one metal beat predicting none, though for electrons only narrowly without the gaps of over 5 eV, but those between two metals on one substrate didn't: they were 0.44 eV off against 0.38, though 70% of those measured at 0.2 eV or more had the right sign. The works were compared with those of 62 pairs, mostly from liquid drops on ceramics or glass and then raised by 28% (the median by which the solid metals' calculated surface energies exceed their liquids' measured surface tensions), and were 0.76 J/m² too high on average, most of all on nitrides, SiC and diamond, and their differences were worse than predicting none (1.04 against 0.54 J/m²). The dipole is unchecked. Where two metals' barriers were calculated to differ by 0.65 eV or more, the measured difference was typically a third of that, so a ranking of metals is the calculation's, and may not hold in real contacts. The 25 electron barriers that were calculated at 0.6 eV or less, with 1.5 eV or more for holes, were 0.5 eV too low on average. About a fifth of the library was added after this comparison: most of its magnets, ordered alloys and semimetals, every crystal of over 24 atoms, and those with Pr, Nd or a noble gas. Eleven electron barriers with those metals, seven of them Cr's, were then 0.77 eV off, or 0.43 without Cr on BN, which was 2.2 eV too low. Three more were stopped unfinished.", "properties": {"electron barrier": {"bar": "missed, with an error in a change of substrate of 0.63 eV, against a bar of 0.40 and 1.31 for predicting no change", "least_change_taken_as_resolved": "0.65 eV"}, "hole barrier": {"bar": "missed, with an error in a change of substrate of 0.80 eV, against a bar of 0.40 and 1.71 for predicting no change", "least_change_taken_as_resolved": "0.8 eV"}}, "failed": {"a barrier's change between two metals on one substrate": "an error of 0.44 eV, against a bar of 0.40 and 0.38 for predicting no change", "work of separation": "an error in a change of 1.04 J/m², against a bar of 0.45 and 0.54 for predicting no change"}}, "known_limit": "Against measurements of liquid metals on crystals with a gap, this method's works of separation did worse than predicting no change. They are those of ideal, clean faces, and can be many times the measured ones, above all on diamond, SiC and nitrides.", "no_result": "PbO₂ has no gap in HSE06 with spin–orbit coupling.", "run_times": ["r²SCAN+rVV10 potentials and edges of a bulk crystal in our DFT code (6 atoms): 19 s on 16 vCPUs (Intel Xeon).", "HSE06 band edges of a bulk crystal in our DFT code (6 atoms): 9 s on 16 vCPUs (AMD EPYC).", "structure search with the learned potential PET-MAD and D3 (182 atoms): 584 s on 16 vCPUs (AMD EPYC)."]}